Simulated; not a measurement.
{"formula": "Fr2NbI2Br4", "space_group": "I4/mmm", "property": "effective masses", "method": {"name": "r²SCAN+rVV10 without spin–orbit coupling or phonons, as the bare bands' conductivity masses, averaged over each edge's carriers at 300 K", "program": "The DFT code and BoltzTraP2 26.3.1", "known_error": "Our tests don't cover masses that fail their checks, or that are from a gap under 0.1 eV."}, "notes": ["The remaining notes are on the crystal's structure and ground state.", "Nearly all the compounds of Fr from which the hull is built are copies of like elements' compounds, so a missing competing phase is likelier than usual.", "Without a U, the gap in r²SCAN+rVV10 of a compound with moments on an open d shell can be several times too narrow.", "r²SCAN+rVV10 can choose the wrong magnetic order, or give one to a crystal that really has none."], "caution": "Some of these results are doubtful; see the notes after them.", "structure": {"cell": {"a": 7.909, "c": 11.002}, "sites": [["Fr", "4d", 0, 0.5, 0.25], ["Nb", "2a", 0, 0, 0], ["I", "4e", 0, 0, 0.2572], ["Br", "8h", 0.2308, 0.2308, 0]], "relaxed_in": "r²SCAN+rVV10", "starting_structure": "a guess, made by putting other elements into another crystal's structure, with its cell estimated from like compounds, by learned potentials and a fit to DFT's volumes"}, "values": {"electron_mass_mₑ": null, "hole_mass_mₑ": null}, "ground_state": {"method": "r²SCAN+rVV10", "program": "dft", "energy_above_hull_meV_per_atom": 5, "magnetic_order": "ferromagnetic", "kind_of_order_is_decided_in_this_method": false}, "notes_on_the_results": {"notes": ["Carrier masses, by BoltzTraP2 on the DFT code's bands in r²SCAN+rVV10 without spin–orbit coupling, whose gap is 0.09 eV. They are averaged over the carriers in all of a band edge's valleys at 300 K, with one relaxation time, and over magnetic domains. Below, k is in the reciprocal axes of the conventional cell. The figures in these notes are only a guide, and aren't given as values.", "Electrons, whose edge lies at the zone-boundary point k = (0.5, 0.5, 0): 1.90 mₑ in the ab plane and 0.87 along c, with a harmonic mean of 1.37. Their density-of-states mass, that of one band with both spins which would hold as many carriers as all their valleys do, is 1.18 mₑ. At the edge's own wavevector, the next band of its spin lies 0.51 eV higher. Among the states within 0.1 eV of the edge, that vertical distance falls to about 0.16 eV. The other spin's edge lies about 0.46 eV higher.", "Holes, whose edge lies at the zone-boundary point k = (0, 0, 1): 2.30 mₑ in the ab plane and 1.66 along c, with a harmonic mean of 2.04. Their density-of-states mass, that of one band with both spins which would hold as many carriers as all their valleys do, is 2.00 mₑ. At the edge's own wavevector, the next band of its spin lies 1.96 eV lower. Among the states within 0.1 eV of the edge, that vertical distance falls to about 1.23 eV. The other spin's edge lies about 1.26 eV lower.", "With a gap under 0.1 eV the masses are unsure, since a slight error in the levels could close it, or change a light mass greatly.", "The remaining notes are on the crystal's structure and ground state.", "The magnetic order is undecided, since the lowest states are too close to rank with confidence.", "A distortion to a lower symmetry strains the crystal by up to 2.8% and shifts atoms by up to 0.04 Å, which is averaged out in the structure that is given."]}, "run_times": {"this_property": ["r²SCAN+rVV10 single point with band energies, 5 runs (9 atoms, 5×5×5 k-mesh, spin-polarised): from 33 s (bands at 42 k-points) to 2.0 min (bands at 320 k-points) on 16 vCPUs, summing to 5.6 min.", "BoltzTraP2, band interpolation and Boltzmann transport (9 atoms, 4 bands, 313 irreducible k-points): 5 s on 4 vCPUs (AMD EPYC).", "Together these used 90 vCPU-minutes."]}}